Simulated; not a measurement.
{"property": "XPS core-level shifts at a defect", "host": "wurtzite ZnO", "formula": "ZnO", "space_group": "P6_3mc", "defect": "N on a site of O next to N on a site of O", "symbol": "N_O–N_O(+2)", "charge": 2, "method": "Every value is calculated by DFT, and not measured, in the plane-wave PAW program VASP 6.6.1. The cell has 140 sites, on a lattice from r²SCAN in our DFT code, with one mean-value k-point, a cutoff of 410 eV, a finer grid for the density than usual and the PAW files N, O and Zn. The start is the lowest state of this charge in an earlier search of many sites, shapes and spins, in r²SCAN and HSE06. Its relaxation is in the meta-GGA r²SCAN, as a closed shell. The warm-ups start from neutral atoms' density, which in a charged cell draws a harmless warning from VASP's mixer (BRMIX).", "no_result_in_r²SCAN": "Its relaxation stopped with forces of 0.41 eV/Å. So no shift is given, which doesn't show that the real defect lacks this charge.", "run_times": ["r²SCAN relaxation in VASP, with no result: 7,717 s on 16 vCPUs (AMD EPYC).", "r²SCAN relaxation in VASP, with no result: 3,489 s on 32 vCPUs (AMD EPYC).", "r²SCAN relaxation of the perfect cell in VASP, with core levels (140 atoms): 606 s on 16 vCPUs (AMD EPYC).", "r²SCAN relaxation in VASP, with core levels and a triplet's single point (140 atoms): 582 s on 16 vCPUs (AMD EPYC)."]}